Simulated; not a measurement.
{"series": "Selective deposition: HfCp(NMe₂)₃ [(cyclopentadienyl)tris(dimethylamido)hafnium] on a layer of EtOH [ethanol] on each surface", "what_changes": "the surface", "about": "These values are gathered from the members' own records, and the series may have further members that aren't given here. A pair of members is compared in the methods that have both. The methods disagree on it if two put it in opposite orders, each by more than any stated margin, and it's otherwise too close to tell if one is within that margin. Signs are counted likewise. A percentage is null where the mean size is within the margin. Agreement between methods doesn't show that they're right.", "quantities": [{"quantity": "the whole precursor's adsorption energy on the full layer, in eV", "methods_and_checks": ["Plane-wave PAW DFT on slabs in the DFT code. Learned potentials proposed the structures, r²SCAN+rVV10 converged them, and any other method is a single point on those. Energies have no zero-point terms. Each member has the fastest of its searched reactions, by transition-state theory at 250 °C and 10 Pa, so the sort can change along the series. A product can fall back until its by-product leaves, or until a further step uses it up, which is assumed to take a second. An H atom that splits off an arriving molecule on a metal is assumed not to return. The layer is one packing in a small periodic cell, on an ideal slab, and a missing molecule repeats in every cell. A real layer has a range of gaps, and boundaries and dirt, and can spread aside to make room. A co-reactant can also change it, as by hydrolysing a silane's remaining ligands. So these numbers don't say whether a real film grows. No barrier in a layer has been checked against a measurement. Forty cases on layers were searched again, from another seed and with twice the effort. In r²SCAN+rVV10, 76 bound states moved by 0.06 eV on average (5% of the binding), and three were lower by 0.2 to 0.9 eV. 126 reactions' tops moved by 0.15 eV (13% of their mean distance from the gas's level): 12 were lower by 0.2 to 1.3 eV, and 14 higher by 0.2 to 1.0. So the fastest rate at 250 °C moved over a hundredfold on 17 of 75 faces. Both searches share their potentials and their rules for sites, and can miss the same path. These are calculated steps on ideal slabs, and no forecast of whether or where a film grows, even where the methods agree. A rule that we built on such steps called 22 of 50 published cases of selective deposition rightly (44%), where always saying “no selectivity” gets 25."], "members": [{"member": "bare Cu(111)", "r²SCAN+rVV10": -0.57, "rev-vdW-DF2": -0.42, "optB88-vdW": -0.78}, {"member": "bare Ru(0001)", "r²SCAN+rVV10": -0.64, "rev-vdW-DF2": -0.55, "optB88-vdW": -0.82}]}, {"quantity": "the energy of the fastest reaction's top on the full layer, from the reactants, in eV", "methods_and_checks": ["Plane-wave PAW DFT on slabs in the DFT code. Learned potentials proposed the structures, r²SCAN+rVV10 converged them, and any other method is a single point on those. Energies have no zero-point terms. Each member has the fastest of its searched reactions, by transition-state theory at 250 °C and 10 Pa, so the sort can change along the series. A product can fall back until its by-product leaves, or until a further step uses it up, which is assumed to take a second. An H atom that splits off an arriving molecule on a metal is assumed not to return. The layer is one packing in a small periodic cell, on an ideal slab, and a missing molecule repeats in every cell. A real layer has a range of gaps, and boundaries and dirt, and can spread aside to make room. A co-reactant can also change it, as by hydrolysing a silane's remaining ligands. So these numbers don't say whether a real film grows. No barrier in a layer has been checked against a measurement. Forty cases on layers were searched again, from another seed and with twice the effort. In r²SCAN+rVV10, 76 bound states moved by 0.06 eV on average (5% of the binding), and three were lower by 0.2 to 0.9 eV. 126 reactions' tops moved by 0.15 eV (13% of their mean distance from the gas's level): 12 were lower by 0.2 to 1.3 eV, and 14 higher by 0.2 to 1.0. So the fastest rate at 250 °C moved over a hundredfold on 17 of 75 faces. Both searches share their potentials and their rules for sites, and can miss the same path. These are calculated steps on ideal slabs, and no forecast of whether or where a film grows, even where the methods agree. A rule that we built on such steps called 22 of 50 published cases of selective deposition rightly (44%), where always saying “no selectivity” gets 25."], "members": [{"member": "bare Cu(111)", "note": "HfCp(NMe₂)₃ → C₁₁H₂₂HfN₃* + H*, by C–H scission. Its product has a HfC₁₁H₂₂N₃ with no bond to the face or the layer. Whether that would stay wasn't calculated. Somewhere on its path inhibitors have moved across the face, with no barrier calculated for that.", "r²SCAN+rVV10": 0.7, "rev-vdW-DF2": 0.88, "optB88-vdW": 0.56}, {"member": "bare Ru(0001)", "note": "[C₂H₅O]* + HfCp(NMe₂)₃ → NMe₂* + [C₂H₅O]Hf(C₅H₅)(NMe₂)₂, where the inhibitor's group is in square brackets. Its top is a constrained structure, and no saddle. ", "rev-vdW-DF2": 1.38, "optB88-vdW": 1.03}]}, {"quantity": "the whole precursor's adsorption energy on the layer with one molecule missing, in eV", "methods_and_checks": ["Plane-wave PAW DFT on slabs in the DFT code. Learned potentials proposed the structures, r²SCAN+rVV10 converged them, and any other method is a single point on those. Energies have no zero-point terms. Each member has the fastest of its searched reactions, by transition-state theory at 250 °C and 10 Pa, so the sort can change along the series. A product can fall back until its by-product leaves, or until a further step uses it up, which is assumed to take a second. An H atom that splits off an arriving molecule on a metal is assumed not to return. The layer is one packing in a small periodic cell, on an ideal slab, and a missing molecule repeats in every cell. A real layer has a range of gaps, and boundaries and dirt, and can spread aside to make room. A co-reactant can also change it, as by hydrolysing a silane's remaining ligands. So these numbers don't say whether a real film grows. No barrier in a layer has been checked against a measurement. Forty cases on layers were searched again, from another seed and with twice the effort. In r²SCAN+rVV10, 76 bound states moved by 0.06 eV on average (5% of the binding), and three were lower by 0.2 to 0.9 eV. 126 reactions' tops moved by 0.15 eV (13% of their mean distance from the gas's level): 12 were lower by 0.2 to 1.3 eV, and 14 higher by 0.2 to 1.0. So the fastest rate at 250 °C moved over a hundredfold on 17 of 75 faces. Both searches share their potentials and their rules for sites, and can miss the same path. These are calculated steps on ideal slabs, and no forecast of whether or where a film grows, even where the methods agree. A rule that we built on such steps called 22 of 50 published cases of selective deposition rightly (44%), where always saying “no selectivity” gets 25."], "members": [{"member": "bare Cu(111)", "r²SCAN+rVV10": -0.88, "rev-vdW-DF2": -0.7, "optB88-vdW": -1.03}, {"member": "bare Ru(0001)", "r²SCAN+rVV10": -0.7, "rev-vdW-DF2": -0.59, "optB88-vdW": -0.86}]}, {"quantity": "the energy of the fastest reaction's top on the layer with one molecule missing, from the reactants, in eV", "methods_and_checks": ["Plane-wave PAW DFT on slabs in the DFT code. Learned potentials proposed the structures, r²SCAN+rVV10 converged them, and any other method is a single point on those. Energies have no zero-point terms. Each member has the fastest of its searched reactions, by transition-state theory at 250 °C and 10 Pa, so the sort can change along the series. A product can fall back until its by-product leaves, or until a further step uses it up, which is assumed to take a second. An H atom that splits off an arriving molecule on a metal is assumed not to return. The layer is one packing in a small periodic cell, on an ideal slab, and a missing molecule repeats in every cell. A real layer has a range of gaps, and boundaries and dirt, and can spread aside to make room. A co-reactant can also change it, as by hydrolysing a silane's remaining ligands. So these numbers don't say whether a real film grows. No barrier in a layer has been checked against a measurement. Forty cases on layers were searched again, from another seed and with twice the effort. In r²SCAN+rVV10, 76 bound states moved by 0.06 eV on average (5% of the binding), and three were lower by 0.2 to 0.9 eV. 126 reactions' tops moved by 0.15 eV (13% of their mean distance from the gas's level): 12 were lower by 0.2 to 1.3 eV, and 14 higher by 0.2 to 1.0. So the fastest rate at 250 °C moved over a hundredfold on 17 of 75 faces. Both searches share their potentials and their rules for sites, and can miss the same path. These are calculated steps on ideal slabs, and no forecast of whether or where a film grows, even where the methods agree. A rule that we built on such steps called 22 of 50 published cases of selective deposition rightly (44%), where always saying “no selectivity” gets 25."], "members": [{"member": "bare Cu(111)", "note": "[C₂H₅O]* + HfCp(NMe₂)₃ → NMe₂* + [C₂H₅O]Hf(C₅H₅)(NMe₂)₂, where the inhibitor's group is in square brackets. Its top is a constrained structure, and no saddle.", "rev-vdW-DF2": 0.05, "optB88-vdW": -0.36}, {"member": "bare Ru(0001)", "note": "HfCp(NMe₂)₃ → C₁₁H₂₂HfN₃* + H*, by C–H scission. Somewhere on its path inhibitors have moved across the face, with no barrier calculated for that.", "r²SCAN+rVV10": 0.22, "rev-vdW-DF2": 0.62, "optB88-vdW": 0.34}]}]}